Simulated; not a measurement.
{"series": "The (212) twin boundary in C11b crystals", "what_changes": "the crystal", "about": "These values are gathered from the members' own records, and the series may have further members that aren't given here. A pair of members is compared in the methods that have both. The methods disagree on it if two put it in opposite orders, each by more than any stated margin, and it's otherwise too close to tell if one is within that margin. Signs are counted likewise. A percentage is null where the mean size is within the margin. Agreement between methods doesn't show that they're right.", "quantities": [{"quantity": "the boundary's energy, in J/m²", "methods_and_checks": ["DFT at 0 K in the DFT code, on the lowest form that a search with potentials found, but for any that was set aside. r²SCAN relaxed it, and PBEsol and RPBE are single points, scaled to their own bulk volumes. The boundary has the crystal's own composition. The parted faces keep the boundary's repeat, with no larger reconstruction, and may keep part of the boundary. A larger repeat or a further search may find a weaker cut. Our energies of conducting compounds' boundaries have no lab check, as we found no usable measurement."], "members": [{"member": "MoSi2", "r²SCAN": 2.104, "PBEsol": 2.07, "RPBE": 1.877}, {"member": "WSi2", "r²SCAN": 2.106, "PBEsol": 2.041, "RPBE": 1.839}], "agreement": {"margin": 0.02, "all methods": {"on_each_member's_sign": {"agree": 2, "disagree": 0}, "on_each_pair's_order": {"agree": 0, "disagree": 0, "too_close_to_tell": 1}}, "PBEsol against r²SCAN": {"on_each_member's_sign": {"agree": 2, "disagree": 0}, "on_each_pair's_order": {"agree": 0, "disagree": 0, "too_close_to_tell": 1}, "mean_difference": -0.0495, "mean_absolute_difference_as_percent_of_the_mean_size": 2.4, "mean_absolute_difference_in_changes_between_members_as_percent_of_their_mean_size": null}, "RPBE against r²SCAN": {"on_each_member's_sign": {"agree": 2, "disagree": 0}, "on_each_pair's_order": {"agree": 0, "disagree": 0, "too_close_to_tell": 1}, "mean_difference": -0.247, "mean_absolute_difference_as_percent_of_the_mean_size": 11.7, "mean_absolute_difference_in_changes_between_members_as_percent_of_their_mean_size": null}}}, {"quantity": "the work of separation, in J/m²", "methods_and_checks": ["DFT at 0 K in the DFT code, on the lowest form that a search with potentials found, but for any that was set aside. r²SCAN relaxed it, and PBEsol and RPBE are single points, scaled to their own bulk volumes. The boundary has the crystal's own composition. The parted faces keep the boundary's repeat, with no larger reconstruction, and may keep part of the boundary. A larger repeat or a further search may find a weaker cut. Our energies of conducting compounds' boundaries have no lab check, as we found no usable measurement."], "members": [{"member": "MoSi2", "r²SCAN": 3.01, "PBEsol": 3.44, "RPBE": 2.59}, {"member": "WSi2", "r²SCAN": 3.08, "PBEsol": 3.46, "RPBE": 2.64}], "agreement": {"margin": 0.04, "all methods": {"on_each_member's_sign": {"agree": 2, "disagree": 0}, "on_each_pair's_order": {"agree": 0, "disagree": 0, "too_close_to_tell": 1}}, "PBEsol against r²SCAN": {"on_each_member's_sign": {"agree": 2, "disagree": 0}, "on_each_pair's_order": {"agree": 0, "disagree": 0, "too_close_to_tell": 1}, "mean_difference": 0.405, "mean_absolute_difference_as_percent_of_the_mean_size": 13.3, "mean_absolute_difference_in_changes_between_members_as_percent_of_their_mean_size": 71.4}, "RPBE against r²SCAN": {"on_each_member's_sign": {"agree": 2, "disagree": 0}, "on_each_pair's_order": {"agree": 1, "disagree": 0}, "mean_difference": -0.43, "mean_absolute_difference_as_percent_of_the_mean_size": 14.1, "mean_absolute_difference_in_changes_between_members_as_percent_of_their_mean_size": 28.6}}}, {"quantity": "the excess volume, in Å³/Å²", "methods_and_checks": ["DFT at 0 K in the DFT code, on the lowest form that a search with potentials found, but for any that was set aside. r²SCAN relaxed it, and PBEsol and RPBE are single points, scaled to their own bulk volumes. The boundary has the crystal's own composition. The parted faces keep the boundary's repeat, with no larger reconstruction, and may keep part of the boundary. A larger repeat or a further search may find a weaker cut. Our energies of conducting compounds' boundaries have no lab check, as we found no usable measurement."], "members": [{"member": "MoSi2", "r²SCAN": 0.25}, {"member": "WSi2", "r²SCAN": 0.26}]}]}